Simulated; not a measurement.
{"material": "R-3m CuGaO₂(01-12) on P6₃/mmc BN(0001)", "family": "junctions of semiconductors and insulators", "design": {"substrate": "BN", "film": "CuGaO2", "fit": 1}, "method": "One abrupt interface between two stoichiometric slabs in vacuum, at 0 K, with the film strained to the substrate. Indices are on the axes of each space group's standard setting. Each crystal was relaxed beforehand in r²SCAN+rVV10 in VASP. The learned potential PET-MAD ranked its faces and endings, and with D3 chose the arrangement, and but for magnetic metals and some other magnets set the film's thinning and inner displacements and each slab's far face, which DFT holds as they are. r²SCAN+rVV10 in our DFT code (PAW, 480 eV, dipole correction) relaxed up to 6 Å on each side of the interface, and the same atoms of each slab alone, for up to three pairs of endings. The values are those of the pair with the highest work of separation less the cost of its two cuts, which is the potential's less what the bare slabs gain in DFT. Band edges are those of the unstrained bulk crystals in HSE06, plus any spin–orbit shift from r²SCAN in VASP, lined up by the atoms' potentials in each slab's middle, and followed to the interface along any field there.", "check_against_measurements": {"summary": "The valence offsets were compared with published measurements on 103 pairs, whatever face was measured, and the conduction offsets on 40, many of them derived from measured gaps. They were 0.91 and 0.93 eV off (root mean square). Half of the valence offsets were within 0.38 eV, but 19 missed by over 1 eV, and the worst by 3.9 eV. Sorted afterwards, those with a face that is said to be made neutral by a partly filled plane, or with a warning of a field, did no better than predicting no change, and those with a gap of over 6 eV were about 1.2 eV off. The work and the dipole are unchecked. About a fifth of the library was added after this comparison: most of its magnets, ordered alloys and semimetals, every crystal of over 24 atoms, and those with Pr, Nd or a noble gas.", "properties": {"valence offset": {"bar": "missed, with a mean error in a change of 0.92 eV, against a bar of 0.35 and 1.76 for predicting no change", "least_change_taken_as_resolved": "0.95 eV"}, "conduction offset": {"bar": "missed, with a mean error in a change of 0.70 eV, against a bar of 0.35 and 1.42 for predicting no change", "least_change_taken_as_resolved": "0.95 eV"}}}, "known_limit": "Our DFT code often warns that a k-mesh, which is shifted off Γ, lacks the crystal's symmetry. For 107 bulk crystals with that warning, the HSE06 gaps were within 0.1 eV of VASP's. Its effect on the slabs is untested.", "warnings": ["Nothing tests how far the two crystals would react in time, or whether this interface could be grown. Other faces, endings or oxygen contents can give very different values."], "substrate": {"formula": "BN", "space_group": "P6_3/mmc", "lattice_lengths_A": [2.502, 2.502, 6.471], "face": "(0001)", "cells_in_the_ending": 1, "outer_planes_before_relaxing": "BN, BN at 3.2 Å", "on_the_relaxed_bare_face": "each element's outermost atom lies at a depth of 0.0 Å for B and 0.0 Å for N", "hse06_gap_eV": 5.52, "r2scan_rvv10_gap_without_spin_orbit_coupling_eV": 4.72, "spin_orbit_coupling_included": false, "bare_ionisation_energy_eV": 6.58, "bare_electron_affinity_eV": 1.07}, "film": {"formula": "CuGaO2", "space_group": "R-3m", "lattice_lengths_A": [2.96, 2.96, 17.18], "face": "(01-12)", "cells_in_the_ending": 1, "outer_planes_before_relaxing": "O, CuGa at 0.5 Å, O at 1.1 Å, O at 2.5 Å", "on_the_relaxed_bare_face": "each element's outermost atom lies at a depth of 0.0 Å for O, 0.5 Å for Cu and 0.6 Å for Ga", "note": "The lattice lengths are the unstrained crystal's, and the bare levels the strained film's.", "hse06_gap_eV": 2.44, "r2scan_rvv10_gap_without_spin_orbit_coupling_eV": 1.27, "spin_orbit_coupling_included": true, "bare_ionisation_energy_eV": 5.83, "bare_electron_affinity_eV": 3.39}, "fit": "3 cells of CuGaO₂(01-12) on 10 of BN(0001), with [20-2-1] along [5-4-10], in 54.2 Å² and 228 atoms; the film is strained by +3.1% and −0.9% in the plane and −0.8% along its normal", "values": {"valence_offset_eV": 1.08, "conduction_offset_eV": -2.0, "work_of_separation_J_per_m2": 0.41, "shortest_distance_across_A": 2.78, "interface_dipole_eV": 0.33, "alignment": "straddling (type I), with the lower conduction edge in CuGaO₂ and the higher valence edge in CuGaO₂"}, "standard_errors": {}, "definitions": {"valence_offset_eV": "The film's valence edge less the substrate's.", "conduction_offset_eV": "The film's conduction edge less the substrate's.", "work_of_separation_J_per_m2": "The energy to part the interface into two relaxed slabs, with the film still strained.", "shortest_distance_across_A": "The shortest distance between an atom of the substrate and one of the film.", "interface_dipole_eV": "How far joining raises the film's levels against the substrate's, from where a common vacuum level puts them."}, "search": ["the learned potential PET-MAD, with D3's dispersion, relaxed 32 placings, and has a work of separation of 0.40 J/m² for this one", "BN ends, before relaxing and in one cell of its face, in BN, BN at 3.2 Å", "CuGaO₂ ends, before relaxing and in one cell of its face, in O, CuGa at 0.5 Å, O at 1.1 Å, O at 2.5 Å"], "other_endings": [], "bonding": "shortest distance across 2.78 Å (O–B, the film's atom first); contacts within 1.17 times their covalent radii and 0.7 Å of both atoms' shortest: none", "structure": {"cell_A": [[-1.251, 6.501, 0.0], [-7.507, -4.334, 0.0], [0.0, 0.0, 53.76]], "symbols": "B N B N B N B N B N B N B N B N B N B N B N B N B N B N B N B N B N B N B N B N B N B N B N B N B N B N B N B N B N B N B N B N B N B N B N B N B N B N B N B N B N B N B N B N B N B N B N B N B N B N B N B N B N B N B N B N B N B N B N B N O Cu Ga O O Cu Ga O O Cu Ga O O Cu Ga O O Cu Ga O O Cu Ga O O Cu Ga O O Cu Ga O O Cu Ga O O Cu Ga O O Cu Ga O O Cu Ga O O Cu Ga O O Cu Ga O O Cu Ga O O Cu Ga O O Cu Ga O O Cu Ga O O Cu Ga O O Cu Ga O O Cu Ga O O Cu Ga O O Cu Ga O O Cu Ga O O Cu Ga O O Cu Ga O O Cu Ga O", "substrate_atoms": 120, "positions_from_the_learned_potential_A": [[-6.24, -0.72, 6.98], [-4.99, -1.44, 6.98], [-5.01, -1.45, 10.3], [-6.27, -0.73, 10.3], [-6.26, -0.72, 13.67], [-5.0, -1.44, 13.67], [-5.0, -1.44, 16.9], [-6.26, -0.72, 16.9], [-6.26, -0.72, 20.26], [-5.0, -1.45, 20.26], [-5.02, -1.45, 23.62], [-6.27, -0.73, 23.61], [-7.49, 1.44, 6.98], [-6.24, 0.72, 6.98], [-6.27, 0.71, 10.3], [-7.52, 1.44, 10.3], [-7.51, 1.44, 13.67], [-6.26, 0.72, 13.67], [-6.26, 0.72, 16.9], [-7.51, 1.44, 16.9], [-7.51, 1.44, 20.26], [-6.26, 0.72, 20.25], [-6.27, 0.72, 23.58], [-7.52, 1.44, 23.6], [-3.74, -0.72, 6.98], [-3.74, 5.06, 6.98], [-3.76, 5.05, 10.3], [-3.76, -0.73, 10.3], [-3.75, -0.72, 13.67], [-2.5, -1.44, 13.67], [-2.5, -1.44, 16.9], [-3.75, -0.72, 16.9], [-3.75, -0.72, 20.26], [-3.75, 5.05, 20.25], [-2.52, -1.45, 23.63], [-3.77, -0.72, 23.62], [-4.99, 1.44, 6.98], [-3.74, 0.72, 6.98], [-3.76, 0.71, 10.3], [-5.01, 1.44, 10.3], [-5.0, 1.44, 13.67], [-3.75, 0.72, 13.67], [-3.75, 0.72, 16.9], [-5.0, 1.44, 16.9], [-5.0, 1.44, 20.26], [-3.75, 0.72, 20.25], [-3.77, 0.72, 23.55], [-5.02, 1.44, 23.52], [-6.24, 3.61, 6.98], [-4.99, 2.89, 6.98], [-5.01, 2.88, 10.3], [-6.27, 3.6, 10.3], [-6.26, 3.61, 13.67], [-5.0, 2.89, 13.67], [-5.0, 2.89, 16.9], [-6.26, 3.61, 16.9], [-6.26, 3.61, 20.26], [-5.0, 2.89, 20.25], [-5.02, 2.88, 23.59], [-5.02, -2.89, 23.63], [-2.49, 1.44, 6.98], [-1.23, 0.72, 6.98], [-1.26, 0.71, 10.3], [-2.51, 1.44, 10.3], [-2.5, 1.44, 13.67], [-1.25, 0.72, 13.67], [-1.25, 0.72, 16.9], [-2.5, 1.44, 16.9], [-2.5, 1.44, 20.26], [-1.25, 0.72, 20.26], [-1.27, 0.72, 23.6], [-2.52, 1.44, 23.52], [-3.74, 3.61, 6.98], [-2.49, 2.89, 6.98], [-2.51, 2.88, 10.3], [-3.76, 3.6, 10.3], [-3.75, 3.61, 13.67], [-2.5, 2.89, 13.67], [-2.5, 2.89, 16.9], [-3.75, 3.61, 16.9], [-3.75, 3.61, 20.26], [-2.5, 2.89, 20.25], [-2.52, 2.88, 23.56], [-3.77, 3.61, 23.6], [-7.49, -2.89, 6.98], [-7.49, 2.89, 6.98], [-7.52, 2.88, 10.3], [-7.52, -2.9, 10.3], [-7.51, -2.89, 13.67], [-6.26, -3.61, 13.67], [-6.26, -3.61, 16.9], [-7.51, -2.89, 16.9], [-7.51, -2.89, 20.26], [-7.51, 2.89, 20.26], [-6.27, -3.62, 23.63], [-7.52, -2.89, 23.6], [-1.23, 3.61, 6.98], [-7.49, -1.44, 6.98], [-7.52, -1.45, 10.3], [-1.26, 3.6, 10.3], [-1.25, 3.61, 13.67], [-7.51, -1.44, 13.67], [-7.51, -1.44, 16.9], [-1.25, 3.61, 16.9], [-1.25, 3.61, 20.26], [-7.51, -1.45, 20.26], [-7.52, -1.45, 23.6], [-1.27, 3.61, 23.6], [-2.49, 5.78, 6.98], [-1.23, 5.06, 6.98], [-1.26, 5.05, 10.3], [-2.51, 5.77, 10.3], [-2.5, 5.78, 13.67], [-1.25, 5.06, 13.67], [-1.25, 5.06, 16.9], [-2.5, 5.78, 16.9], [-2.5, 5.78, 20.26], [-1.25, 5.05, 20.25], [-1.27, 5.06, 23.62], [-1.27, -0.72, 23.63], [-4.02, 4.58, 46.78], [-2.27, -0.21, 46.23], [-2.81, 3.25, 46.22], [-1.74, 1.56, 45.87], [-2.79, 3.47, 44.31], [-2.26, 5.18, 43.82], [-4.56, 2.63, 43.89], [-3.4, 1.11, 43.37], [-4.45, 3.09, 41.97], [-3.92, 4.8, 41.45], [-3.3, 1.54, 41.45], [-2.15, 0.0, 40.93], [-3.19, 2.02, 39.53], [-2.67, 3.73, 39.01], [-4.96, 1.2, 39.01], [-2.14, 5.44, 38.49], [-4.86, 1.67, 37.09], [-4.33, 3.38, 36.57], [-2.04, 5.91, 36.57], [-0.89, 4.37, 36.05], [-3.6, 0.6, 34.66], [-3.08, 2.31, 34.14], [-2.45, -0.94, 34.14], [-2.55, 4.02, 33.62], [-2.35, -0.47, 32.22], [-4.74, 1.96, 31.7], [-2.45, 4.49, 31.7], [-1.29, 2.95, 31.19], [-2.34, 4.93, 29.77], [-3.48, 0.86, 29.33], [-4.1, 4.13, 29.26], [-2.95, 2.57, 28.84], [-4.0, 4.47, 27.28], [-2.22, -0.28, 26.9], [-2.93, 2.79, 26.94], [-1.72, 1.43, 26.38], [-1.1, 3.86, 46.78], [-8.11, 1.24, 46.23], [-7.4, -1.81, 46.22], [-6.33, -3.5, 45.87], [-7.38, -1.59, 44.31], [-6.85, 0.12, 43.82], [-1.64, 1.9, 43.89], [-0.48, 0.38, 43.37], [-1.53, 2.36, 41.97], [-1.0, 4.07, 41.45], [-0.38, 0.82, 41.45], [-7.99, 1.45, 40.93], [-0.27, 1.29, 39.53], [-7.25, -1.33, 39.01], [-2.04, 0.47, 39.01], [-6.73, 0.38, 38.49], [-1.94, 0.95, 37.09], [-1.41, 2.66, 36.57], [-6.63, 0.85, 36.57], [-5.48, -0.69, 36.05], [-0.68, -0.12, 34.66], [-7.66, -2.75, 34.14], [-8.29, 0.5, 34.14], [-7.14, -1.04, 33.62], [-8.18, 0.97, 32.22], [-1.82, 1.24, 31.7], [-7.04, -0.57, 31.7], [-5.88, -2.1, 31.19], [-6.93, -0.13, 29.77], [-0.56, 0.14, 29.33], [-1.18, 3.41, 29.26], [-7.54, -2.49, 28.84], [-1.08, 3.74, 27.28], [-8.07, 1.16, 26.9], [-7.51, -2.27, 26.93], [-6.31, -3.63, 26.39], [-5.69, -1.19, 46.78], [-5.19, 0.52, 46.23], [-4.48, -2.53, 46.22], [-4.66, 2.28, 45.87], [-4.46, -2.31, 44.31], [-3.93, -0.6, 43.82], [-6.23, -3.15, 43.89], [-6.32, 1.83, 43.37], [-6.11, -2.69, 41.97], [-5.59, -0.98, 41.45], [-6.22, 2.27, 41.45], [-5.07, 0.73, 40.93], [-6.11, 2.74, 39.53], [-4.34, -2.05, 39.01], [-7.88, 1.92, 39.01], [-3.81, -0.34, 38.49], [-7.77, 2.39, 37.09], [-6.0, -2.4, 36.57], [-3.71, 0.13, 36.57], [-2.56, -1.41, 36.05], [-6.52, 1.32, 34.66], [-6.0, 3.03, 34.14], [-5.37, -0.22, 34.14], [-4.22, -1.76, 33.62], [-5.26, 0.25, 32.22], [-7.66, 2.68, 31.7], [-4.12, -1.29, 31.7], [-4.21, 3.68, 31.19], [-4.01, -0.85, 29.77], [-6.4, 1.58, 29.34], [-5.77, -1.65, 29.26], [-5.87, 3.29, 28.85], [-5.67, -1.31, 27.27], [-5.14, 0.44, 26.9], [-5.85, 3.51, 26.94], [-4.64, 2.16, 26.38]], "relaxed_positions_A": [[-6.24, -0.72, 6.98], [-4.99, -1.44, 6.98], [-5.01, -1.45, 10.3], [-6.27, -0.73, 10.3], [-6.26, -0.72, 13.67], [-5.0, -1.44, 13.67], [-5.0, -1.44, 16.9], [-6.26, -0.72, 16.9], [-6.26, -0.72, 20.25], [-5.01, -1.45, 20.25], [-5.02, -1.45, 23.6], [-6.28, -0.72, 23.59], [-7.49, 1.44, 6.98], [-6.24, 0.72, 6.98], [-6.27, 0.71, 10.3], [-7.52, 1.44, 10.3], [-7.51, 1.44, 13.67], [-6.26, 0.72, 13.67], [-6.26, 0.72, 16.9], [-7.51, 1.44, 16.9], [-7.51, 1.44, 20.25], [-6.26, 0.72, 20.25], [-6.28, 0.72, 23.55], [-7.53, 1.44, 23.57], [-3.74, -0.72, 6.98], [-3.74, 5.06, 6.98], [-3.76, 5.05, 10.3], [-3.76, -0.73, 10.3], [-3.75, -0.72, 13.67], [-2.5, -1.44, 13.67], [-2.5, -1.44, 16.9], [-3.75, -0.72, 16.9], [-3.76, -0.72, 20.25], [-3.76, 5.05, 20.25], [-2.52, -1.45, 23.59], [-3.77, -0.72, 23.59], [-4.99, 1.44, 6.98], [-3.74, 0.72, 6.98], [-3.76, 0.71, 10.3], [-5.01, 1.44, 10.3], [-5.0, 1.44, 13.67], [-3.75, 0.72, 13.67], [-3.75, 0.72, 16.9], [-5.0, 1.44, 16.9], [-5.01, 1.44, 20.25], [-3.76, 0.72, 20.24], [-3.78, 0.72, 23.52], [-5.03, 1.44, 23.49], [-6.24, 3.61, 6.98], [-4.99, 2.89, 6.98], [-5.01, 2.88, 10.3], [-6.27, 3.6, 10.3], [-6.26, 3.61, 13.67], [-5.0, 2.89, 13.67], [-5.0, 2.89, 16.9], [-6.26, 3.61, 16.9], [-6.26, 3.61, 20.25], [-5.01, 2.89, 20.25], [-5.02, 2.88, 23.57], [-5.02, -2.89, 23.62], [-2.49, 1.44, 6.98], [-1.23, 0.72, 6.98], [-1.26, 0.71, 10.3], [-2.51, 1.44, 10.3], [-2.5, 1.44, 13.67], [-1.25, 0.72, 13.67], [-1.25, 0.72, 16.9], [-2.5, 1.44, 16.9], [-2.5, 1.44, 20.24], [-1.25, 0.72, 20.25], [-1.27, 0.72, 23.57], [-2.53, 1.44, 23.49], [-3.74, 3.61, 6.98], [-2.49, 2.89, 6.98], [-2.51, 2.88, 10.3], [-3.76, 3.6, 10.3], [-3.75, 3.61, 13.67], [-2.5, 2.89, 13.67], [-2.5, 2.89, 16.9], [-3.75, 3.61, 16.9], [-3.76, 3.61, 20.25], [-2.5, 2.89, 20.25], [-2.52, 2.88, 23.54], [-3.77, 3.61, 23.59], [-7.49, -2.89, 6.98], [-7.49, 2.89, 6.98], [-7.52, 2.88, 10.3], [-7.52, -2.9, 10.3], [-7.51, -2.89, 13.67], [-6.26, -3.61, 13.67], [-6.26, -3.61, 16.9], [-7.51, -2.89, 16.9], [-7.51, -2.89, 20.25], [-7.51, 2.89, 20.25], [-6.28, -3.62, 23.62], [-7.53, -2.89, 23.58], [-1.23, 3.61, 6.98], [-7.49, -1.44, 6.98], [-7.52, -1.45, 10.3], [-1.26, 3.6, 10.3], [-1.25, 3.61, 13.67], [-7.51, -1.44, 13.67], [-7.51, -1.44, 16.9], [-1.25, 3.61, 16.9], [-1.25, 3.61, 20.25], [-7.51, -1.45, 20.25], [-7.53, -1.45, 23.57], [-1.27, 3.61, 23.58], [-2.49, 5.78, 6.98], [-1.23, 5.06, 6.98], [-1.26, 5.05, 10.3], [-2.51, 5.77, 10.3], [-2.5, 5.78, 13.67], [-1.25, 5.06, 13.67], [-1.25, 5.06, 16.9], [-2.5, 5.78, 16.9], [-2.5, 5.78, 20.25], [-1.25, 5.05, 20.25], [-1.27, 5.06, 23.59], [-1.27, -0.72, 23.6], [-4.02, 4.59, 46.77], [-2.27, -0.2, 46.22], [-2.81, 3.25, 46.2], [-1.74, 1.56, 45.85], [-2.79, 3.47, 44.29], [-2.26, 5.18, 43.81], [-4.56, 2.63, 43.88], [-3.4, 1.11, 43.35], [-4.44, 3.09, 41.95], [-3.92, 4.8, 41.43], [-3.3, 1.55, 41.43], [-2.15, 0.01, 40.91], [-3.19, 2.02, 39.51], [-2.67, 3.73, 38.99], [-4.96, 1.21, 38.99], [-2.14, 5.44, 38.47], [-4.85, 1.68, 37.08], [-4.33, 3.39, 36.56], [-2.04, 5.91, 36.56], [-0.89, 4.37, 36.04], [-3.6, 0.61, 34.64], [-3.08, 2.32, 34.12], [-2.45, -0.93, 34.12], [-2.55, 4.03, 33.6], [-2.34, -0.46, 32.2], [-4.74, 1.97, 31.68], [-2.45, 4.5, 31.68], [-1.29, 2.96, 31.18], [-2.34, 4.93, 29.76], [-3.48, 0.86, 29.32], [-4.1, 4.12, 29.25], [-2.95, 2.57, 28.83], [-4.01, 4.47, 27.26], [-2.22, -0.28, 26.89], [-2.92, 2.79, 26.92], [-1.72, 1.43, 26.4], [-1.1, 3.87, 46.77], [-8.11, 1.25, 46.22], [-7.4, -1.8, 46.2], [-6.33, -3.49, 45.85], [-7.38, -1.58, 44.29], [-6.85, 0.13, 43.81], [-1.64, 1.91, 43.88], [-0.48, 0.39, 43.35], [-1.53, 2.37, 41.95], [-1.0, 4.08, 41.43], [-0.38, 0.83, 41.43], [-7.99, 1.46, 40.91], [-0.27, 1.3, 39.51], [-7.25, -1.32, 38.99], [-2.04, 0.48, 38.99], [-6.73, 0.39, 38.47], [-1.93, 0.95, 37.08], [-1.41, 2.66, 36.56], [-6.63, 0.86, 36.56], [-5.48, -0.68, 36.04], [-0.68, -0.12, 34.64], [-7.66, -2.74, 34.12], [-8.29, 0.51, 34.12], [-7.14, -1.03, 33.6], [-8.18, 0.98, 32.2], [-1.82, 1.25, 31.68], [-7.03, -0.56, 31.68], [-5.88, -2.1, 31.18], [-6.93, -0.13, 29.76], [-0.56, 0.14, 29.32], [-1.18, 3.4, 29.25], [-7.54, -2.49, 28.84], [-1.09, 3.75, 27.27], [-8.07, 1.16, 26.9], [-7.51, -2.27, 26.92], [-6.31, -3.63, 26.4], [-5.69, -1.19, 46.77], [-5.19, 0.52, 46.22], [-4.48, -2.52, 46.2], [-4.66, 2.29, 45.85], [-4.46, -2.3, 44.29], [-3.93, -0.6, 43.81], [-6.23, -3.14, 43.88], [-6.32, 1.84, 43.35], [-6.11, -2.69, 41.95], [-5.59, -0.98, 41.43], [-6.22, 2.28, 41.43], [-5.07, 0.73, 40.91], [-6.11, 2.75, 39.51], [-4.33, -2.05, 38.99], [-7.88, 1.93, 38.99], [-3.81, -0.34, 38.47], [-7.77, 2.4, 37.08], [-6.0, -2.39, 36.56], [-3.71, 0.14, 36.56], [-2.56, -1.41, 36.04], [-6.52, 1.33, 34.64], [-5.99, 3.04, 34.12], [-5.37, -0.21, 34.12], [-4.22, -1.75, 33.6], [-5.26, 0.26, 32.2], [-7.66, 2.69, 31.68], [-4.12, -1.28, 31.68], [-4.21, 3.68, 31.18], [-4.01, -0.85, 29.76], [-6.4, 1.58, 29.32], [-5.77, -1.65, 29.25], [-5.87, 3.29, 28.83], [-5.67, -1.31, 27.26], [-5.14, 0.44, 26.89], [-5.84, 3.51, 26.92], [-4.64, 2.16, 26.4]], "largest_force_eV_per_A": 0.035}, "run_times": ["structure search with the learned potential PET-MAD and D3 (228 atoms): 1,010 s on 16 vCPUs (AMD EPYC).", "r²SCAN+rVV10 potentials and edges of a bulk crystal in our DFT code, 2 runs (4 atoms): 3 to 4 s each on 16 vCPUs (AMD EPYC).", "HSE06 band edges of a bulk crystal in our DFT code, 2 runs (4 atoms): 4 to 13 s each on 16 vCPUs (AMD EPYC, Intel Xeon).", "r²SCAN+rVV10 relaxation of a slab in our DFT code, 3 runs (108 to 228 atoms): 29 to 662 s each on 16 vCPUs (AMD EPYC, Intel Xeon).", "r²SCAN+rVV10 single point of a slab in our DFT code, 3 runs (108 to 228 atoms): 62 to 675 s each on 16 vCPUs (Intel Xeon)."]}